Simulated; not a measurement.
{"series": "Single impacts of Xe on bare Pt(111), at 45° from the normal, aimed at point 17 of an evenly scattered sequence", "what_changes": "the impact's energy", "about": "These values are gathered from the members' own records, and the series may have further members that aren't given here. A pair of members is compared in the methods that have both. The methods disagree on it if two put it in opposite orders, each by more than any stated margin, and it's otherwise too close to tell if one is within that margin. Signs are counted likewise. A percentage is null where the mean size is within the margin. Agreement between methods doesn't show that they're right.", "quantities": [{"quantity": "the share of its energy that the projectile takes away, in %", "methods_and_checks": ["Each value is from one trajectory of a neutral atom into a slab at rest, by Born–Oppenheimer dynamics in VASP in the functional that is named. In r²SCAN this method passed our check against measured scattering and trapping of noble gases on Pt and W, which doesn't test damage or sputtering. The periodic cells are small, which can change what leaves and the damage. Such cells were tested against much larger ones with Ar, on a learned potential. Where either cell lost an atom off its top, both lost as many in about 70%. The counts of broken bonds differed by 28% of their mean. Bonds are judged by distance."], "members": [{"member": "4 eV", "note": "In r²SCAN: The Xe is reflected, and keeps 2.52 eV (63.0% of its energy). Nothing else leaves within 455 fs. No bond is left broken or new.", "r²SCAN": 63.0}, {"member": "6.8 eV", "note": "In r²SCAN: The Xe is reflected, and keeps 3.85 eV (56.6% of its energy). Nothing else leaves within 393 fs. No bond is left broken or new.", "r²SCAN": 56.6}, {"member": "14.3 eV", "note": "In r²SCAN: The Xe is reflected, and keeps 6.96 eV (48.7% of its energy). Nothing else leaves within 347 fs. No bond is left broken or new.", "r²SCAN": 48.7}]}, {"quantity": "the projectile's greatest depth beneath the host's highest atom, in Å", "methods_and_checks": ["Each value is from one trajectory of a neutral atom into a slab at rest, by Born–Oppenheimer dynamics in VASP in the functional that is named. In r²SCAN this method passed our check against measured scattering and trapping of noble gases on Pt and W, which doesn't test damage or sputtering."], "members": [{"member": "4 eV", "r²SCAN": -1.98}, {"member": "6.8 eV", "r²SCAN": -1.8}, {"member": "14.3 eV", "r²SCAN": -1.56}]}, {"quantity": "the greatest kinetic energy of any of the slab's atoms, in eV", "methods_and_checks": ["Each value is from one trajectory of a neutral atom into a slab at rest, by Born–Oppenheimer dynamics in VASP in the functional that is named. In r²SCAN this method passed our check against measured scattering and trapping of noble gases on Pt and W, which doesn't test damage or sputtering."], "members": [{"member": "4 eV", "r²SCAN": 0.33}, {"member": "6.8 eV", "r²SCAN": 1.23}, {"member": "14.3 eV", "r²SCAN": 4.48}]}, {"quantity": "the potential energy at the step with the greatest force on the projectile, in eV", "methods_and_checks": ["Single points in VASP on structures from one r²SCAN trajectory for each member, counted from the slab at rest and the projectile far away. All the methods share those structures, and what an impact leaves is partly chance, so their agreement doesn't make a jump between members a trend. No such energy has been checked against a measurement."], "members": [{"member": "4 eV", "r²SCAN": 1.56, "r²SCAN+rVV10": 1.23, "PBEsol": 1.04, "RPBE": 2.37}, {"member": "6.8 eV", "r²SCAN": 2.86, "r²SCAN+rVV10": 2.52, "PBEsol": 2.23, "RPBE": 3.73}, {"member": "14.3 eV", "r²SCAN": 6.41, "r²SCAN+rVV10": 6.06, "PBEsol": 5.65, "RPBE": 7.42}], "agreement": {"margin": 0.2, "all methods": {"on_each_member's_sign": {"agree": 3, "disagree": 0}, "on_each_pair's_order": {"agree": 3, "disagree": 0}}, "r²SCAN+rVV10 against r²SCAN": {"on_each_member's_sign": {"agree": 3, "disagree": 0}, "on_each_pair's_order": {"agree": 3, "disagree": 0}, "mean_difference": -0.34, "mean_absolute_difference_as_percent_of_the_mean_size": 9.4, "mean_absolute_difference_in_changes_between_members_as_percent_of_their_mean_size": 0.4}, "PBEsol against r²SCAN": {"on_each_member's_sign": {"agree": 3, "disagree": 0}, "on_each_pair's_order": {"agree": 3, "disagree": 0}, "mean_difference": -0.637, "mean_absolute_difference_as_percent_of_the_mean_size": 17.6, "mean_absolute_difference_in_changes_between_members_as_percent_of_their_mean_size": 4.9}, "RPBE against r²SCAN": {"on_each_member's_sign": {"agree": 3, "disagree": 0}, "on_each_pair's_order": {"agree": 3, "disagree": 0}, "mean_difference": 0.897, "mean_absolute_difference_as_percent_of_the_mean_size": 24.8, "mean_absolute_difference_in_changes_between_members_as_percent_of_their_mean_size": 4.1}}}]}